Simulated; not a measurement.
{"formula": "Ba3AgSbO6", "space_group": "R-3c", "property": "phonon spectrum", "method": {"name": "harmonic phonons by finite displacements in r²SCAN", "program": "The DFT code for the forces and phonopy 4.13 for the interpolation, with our own scripts for the force constants and sums", "known_error": "In our tests of r²SCAN on insulators without moments, the highest optical frequency at Γ, without any longitudinal shift, was typically 1.3% from the measured one (91 crystals) and the entropy at 298 K 1.2% (62), with nine in ten within about 6 and 4%, but one soft polar mode was 30% too low."}, "notes": ["The force constants are from frozen waves at 4 distinct wavevectors, on a superlattice that is at least 14 Å across.", "The LO–TO splitting is from Born charges and ε∞ found by perturbation theory with r²SCAN.", "The sums over the modes are given whether or not the crystal survives to each temperature, and leave out anharmonicity and thermal expansion.", "An instability between the calculated wavevectors could be missed, as could a weak one to a uniform strain.", "The Debye temperature is that of a Debye spectrum with the same mean frequency, and can lie far from the usual one, which rests on the sound waves.", "The dispersion's lines are in the reciprocal axes of the conventional cell, and run from Γ up to the wave that doubles the primitive cell. A point with * is interpolated, which is least sure for the lowest branches, and can make a real mode imaginary. At ζ = 0 the longitudinal modes have their shift for that direction.", "Wavevectors q are in the reciprocal axes of the conventional cell.", "The values leave out spin–orbit coupling.", "The remaining notes are on the crystal's structure and ground state.", "r²SCAN puts Cu's and Ag's filled d levels too high, so such a compound's gap is typically 0.8 to 1.5 eV too narrow, and can close."], "values": {"has_imaginary_modes": false, "highest_frequency_cm-1": 610, "optical_frequencies_at_gamma_cm-1": [48, 48, 53, 53, 77, 77, 81, 84, 88, 94, 94, 107, 109, 112, 112, 117, 117, 127, 130, 130, 150, 150, 150, 156, 161, 161, 163, 163, 168, 187, 188, 188, 190, 238, 252, 252, 275, 286, 286, 329, 336, 336, 354, 354, 361, 374, 374, 387, 387, 411, 417, 468, 468, 497, 497, 509, 509, 516, 533, 533, 540, 602, 605], "frequencies_at_zone_boundary_cm-1": {"q = (1/2, 0, 1/2)": [44, 44, 48, 48, 61, 61, 70, 70, 79, 79, 87, 87, 97, 97, 100, 100, 107, 107, 115, 115, 118, 118, 128, 128, 156, 156, 163, 163, 169, 169, 173, 173, 178, 178, 196, 196, 259, 259, 270, 270, 276, 276, 340, 340, 343, 343, 368, 368, 375, 375, 401, 401, 421, 421, 478, 478, 480, 480, 521, 521, 530, 530, 562, 562, 606, 606], "q = (0, 1/2, 1)": [47, 48, 48, 49, 53, 56, 69, 72, 76, 83, 84, 88, 89, 94, 96, 101, 106, 111, 112, 115, 126, 126, 141, 144, 151, 152, 153, 155, 160, 165, 167, 170, 176, 188, 189, 211, 244, 250, 264, 268, 285, 295, 332, 336, 340, 352, 357, 365, 366, 381, 387, 409, 422, 437, 452, 465, 500, 509, 510, 515, 524, 531, 558, 571, 605, 610], "q = (0, 0, 3/2)": [49, 49, 49, 49, 73, 73, 73, 73, 74, 74, 98, 98, 98, 98, 104, 104, 106, 106, 106, 106, 115, 115, 148, 148, 150, 150, 150, 150, 167, 167, 176, 176, 176, 176, 184, 184, 267, 267, 274, 274, 274, 274, 342, 342, 342, 342, 350, 350, 385, 385, 385, 385, 434, 434, 472, 472, 472, 472, 536, 536, 544, 544, 544, 544, 609, 609]}, "dispersion_cm-1": {"(ζ, 0, 0)": {"ζ = 0": [0, 0, 0, 48, 48, 53, 55, 77, 78, 81, 84, 88, 94, 94, 107, 109, 112, 116, 117, 117, 127, 130, 130, 150, 151, 155, 156, 161, 163, 163, 168, 187, 188, 188, 190, 210, 238, 252, 252, 275, 286, 287, 329, 336, 354, 354, 361, 374, 374, 374, 387, 411, 417, 436, 468, 468, 497, 497, 509, 513, 516, 533, 540, 588, 602, 605], "ζ = 3/4*": [45, 47, 48, 49, 53, 61, 70, 70, 79, 80, 82, 88, 92, 96, 102, 104, 110, 110, 118, 118, 119, 122, 134, 145, 145, 147, 152, 156, 158, 159, 169, 177, 178, 189, 193, 204, 248, 257, 258, 269, 288, 293, 334, 338, 342, 342, 350, 371, 376, 377, 388, 407, 422, 435, 454, 461, 495, 502, 515, 522, 528, 539, 557, 565, 606, 610], "ζ = 3/2": [47, 48, 48, 49, 53, 56, 69, 72, 76, 83, 84, 88, 89, 94, 96, 101, 106, 111, 112, 115, 126, 126, 141, 144, 151, 152, 153, 155, 160, 165, 167, 170, 176, 188, 189, 211, 244, 250, 264, 268, 285, 295, 332, 336, 340, 352, 357, 365, 366, 381, 387, 409, 422, 437, 452, 465, 500, 509, 510, 515, 524, 531, 558, 571, 605, 610]}, "(ζ, ζ, 0)": {"ζ = 0": [0, 0, 0, 48, 48, 53, 55, 77, 78, 81, 84, 88, 94, 94, 107, 109, 112, 116, 117, 117, 127, 130, 130, 150, 151, 155, 156, 161, 163, 163, 168, 187, 188, 188, 190, 210, 238, 252, 252, 275, 286, 287, 329, 336, 354, 354, 361, 374, 374, 374, 387, 411, 417, 436, 468, 468, 497, 497, 509, 513, 516, 533, 540, 588, 602, 605], "ζ = 1/3*": [40, 45, 47, 48, 49, 61, 69, 75, 77, 82, 86, 91, 92, 94, 98, 105, 106, 106, 115, 116, 121, 127, 127, 147, 148, 156, 156, 157, 161, 167, 169, 173, 187, 189, 189, 205, 245, 254, 261, 264, 285, 294, 331, 339, 341, 355, 362, 362, 367, 382, 386, 412, 423, 430, 456, 467, 496, 505, 514, 519, 524, 529, 551, 575, 604, 609], "ζ = 1/2": [47, 48, 48, 49, 53, 56, 69, 72, 76, 83, 84, 88, 89, 94, 96, 101, 106, 111, 112, 115, 126, 126, 141, 144, 151, 152, 153, 155, 160, 165, 167, 170, 176, 188, 189, 211, 244, 250, 264, 268, 285, 295, 332, 336, 340, 352, 357, 365, 366, 381, 387, 409, 422, 437, 452, 465, 500, 509, 510, 515, 524, 531, 558, 571, 605, 610]}, "(0, 0, ζ)": {"ζ = 0": [0, 0, 0, 48, 48, 53, 53, 77, 77, 84, 85, 88, 94, 94, 107, 112, 112, 112, 117, 117, 127, 130, 130, 150, 150, 151, 156, 161, 161, 163, 163, 168, 188, 188, 190, 217, 238, 252, 252, 275, 286, 286, 336, 336, 354, 354, 361, 374, 374, 387, 387, 411, 417, 428, 468, 468, 497, 497, 509, 509, 533, 533, 540, 590, 602, 605], "ζ = 3/4*": [38, 38, 48, 48, 59, 59, 73, 73, 73, 73, 85, 85, 92, 98, 102, 102, 109, 112, 116, 116, 124, 124, 128, 145, 148, 148, 153, 153, 158, 162, 162, 174, 188, 191, 191, 194, 250, 260, 260, 274, 286, 286, 336, 336, 344, 345, 345, 376, 376, 391, 395, 395, 415, 439, 459, 459, 499, 499, 514, 514, 530, 548, 548, 572, 605, 608], "ζ = 3/2": [49, 49, 49, 49, 73, 73, 73, 73, 74, 74, 98, 98, 98, 98, 104, 104, 106, 106, 106, 106, 115, 115, 148, 148, 150, 150, 150, 150, 167, 167, 176, 176, 176, 176, 184, 184, 267, 267, 274, 274, 274, 274, 342, 342, 342, 342, 350, 350, 385, 385, 385, 385, 434, 434, 472, 472, 472, 472, 536, 536, 544, 544, 544, 544, 609, 609]}}, "density_of_states": {"bin_width_cm-1": 40, "percent_of_modes": [1, 13, 17, 11, 12, 1, 7, 2, 8, 6, 4, 3, 5, 6, 2, 3]}, "mean_frequency_cm-1": 252, "mean_frequency_by_element_cm-1": {"Ag": 81, "Ba": 106, "Sb": 229, "O": 357}, "debye_temperature_of_the_mean_frequency_K": 483, "widest_gap_cm-1": 34, "branch_groups": [{"branches": 36, "range_cm-1": [0, 217], "kinetic_energy_percent": {"Ba": 50, "O": 23, "Ag": 17, "Sb": 11}}, {"branches": 6, "range_cm-1": [238, 295], "kinetic_energy_percent": {"O": 99}}, {"branches": 12, "range_cm-1": [329, 440], "kinetic_energy_percent": {"O": 88, "Sb": 11}}, {"branches": 10, "range_cm-1": [452, 590], "kinetic_energy_percent": {"O": 94}}, {"branches": 2, "range_cm-1": [602, 610], "kinetic_energy_percent": {"O": 100}}], "zero_point_energy_meV_per_atom": 46.8, "vibrational_free_energy_meV_per_atom": {"50 K": 46, "100 K": 43, "200 K": 27, "298 K": 1, "600 K": -116, "1000 K": -328}, "vibrational_entropy_J_per_K_mol_atoms": {"50 K": 3.6, "100 K": 10.0, "200 K": 20.6, "298 K": 28.6, "600 K": 44.6, "1000 K": 57.0}, "isochoric_heat_capacity_J_per_K_mol_atoms": {"50 K": 6.4, "100 K": 12.2, "200 K": 18.5, "298 K": 21.4, "600 K": 23.9, "1000 K": 24.6}, "isochoric_specific_heat_at_298_K_J_per_g_K": 0.319, "mean_on_site_force_constant_N_per_m": {"Ag": 58, "Ba": 105, "Sb": 525, "O": 140}, "rms_displacement_along_one_axis_at_298_K_Å": {"Ag": 0.143, "Ba": 0.087, "Sb": 0.066, "O": 0.098}, "rms_displacement_along_one_axis_at_0_K_Å": {"Ag": 0.05, "Ba": 0.036, "Sb": 0.03, "O": 0.061}, "rms_displacement_by_axis_at_298_K_Å": {"Ag": {"c": 0.077, "perpendicular to c": 0.167}, "Ba": {"c": 0.088, "perpendicular to c": 0.086}, "Sb": {"c": 0.064, "perpendicular to c": 0.067}, "O": {"c": 0.096, "perpendicular to c": 0.098}}}, "structure": {"cell": {"a": 10.209, "c": 12.312}, "sites": [["Ag", "6a", 0, 0, 0.25], ["Ba", "18e", 0.3474, 0, 0.25], ["Sb", "6b", 0, 0, 0], ["O", "36f", 0.0161, 0.1686, 0.4051]], "relaxed_in": "r²SCAN", "starting_structure": "a guess, made by putting other elements into another crystal's structure, and relaxing or resizing it with learned potentials"}, "ground_state": {"method": "r²SCAN", "program": "dft", "energy_above_hull_meV_per_atom": 0, "magnetic_order": "none"}, "notes_on_the_results": {"notes": ["The optical frequencies at Γ are without the shift of the longitudinal modes, which takes none above the highest.", "The zone's boundary is listed only where a wave doubles the cell. The softest mode there has 76% of its kinetic energy on Ag and 21% on Ba, and moves the atoms mostly perpendicular to c. Ag moves furthest."]}, "run_times": {"this_property": ["r²SCAN single point (22 atoms, 4×4×4 k-mesh): 22 s on 4 vCPUs (AMD EPYC).", "r²SCAN single point, 56 runs: from 13 s (22 atoms, 4×4×4 k-mesh) to 37 s (44 atoms, 32 k-points) on 16 vCPUs, summing to 26 min.", "r²SCAN DFPT permittivity and Born charges with their ground state (22 atoms, 54 k-points, further k-points of its own for the field's response): 19 s on 16 vCPUs (AMD EPYC).", "phonopy, phonon spectrum and thermal properties from given force constants (22 atoms): 3 s on 4 vCPUs (AMD EPYC).", "phonopy, phonon density of states from given force constants (22 atoms): 2 s on 4 vCPUs (AMD EPYC).", "phonopy, phonon dispersion from given force constants (22 atoms): 2 s on 4 vCPUs (AMD EPYC).", "Together these used 7.0 vCPU-hours."]}}